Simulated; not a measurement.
{"material": "R-3m Ba₂PCl(10-11) on Pnma Cs₂S(001)", "family": "junctions of semiconductors and insulators", "design": {"substrate": "Cs2S", "film": "Ba2PCl", "fit": 1}, "method": "One abrupt interface between two stoichiometric slabs in vacuum, at 0 K, with the film strained to the substrate. Indices are on the axes of each space group's standard setting. Each crystal was relaxed beforehand in r²SCAN+rVV10 in VASP. The learned potential PET-MAD ranked its faces and endings, and with D3 chose the arrangement, and but for magnetic metals and some other magnets set the film's thinning and inner displacements and each slab's far face, which DFT holds as they are. r²SCAN+rVV10 in our DFT code (PAW, 480 eV, dipole correction) relaxed up to 6 Å on each side of the interface, and the same atoms of each slab alone, for up to three pairs of endings. The values are those of the pair with the highest work of separation less the cost of its two cuts, which is the potential's less what the bare slabs gain in DFT. Band edges are those of the unstrained bulk crystals in HSE06, plus any spin–orbit shift from r²SCAN in VASP, lined up by the atoms' potentials in each slab's middle, and followed to the interface along any field there.", "check_against_measurements": {"summary": "The valence offsets were compared with published measurements on 103 pairs, whatever face was measured, and the conduction offsets on 40, many of them derived from measured gaps. They were 0.91 and 0.93 eV off (root mean square). Half of the valence offsets were within 0.38 eV, but 19 missed by over 1 eV, and the worst by 3.9 eV. Sorted afterwards, those with a face that is said to be made neutral by a partly filled plane, or with a warning of a field, did no better than predicting no change, and those with a gap of over 6 eV were about 1.2 eV off. The work and the dipole are unchecked. About a fifth of the library was added after this comparison: most of its magnets, ordered alloys and semimetals, every crystal of over 24 atoms, and those with Pr, Nd or a noble gas.", "properties": {"valence offset": {"bar": "missed, with a mean error in a change of 0.92 eV, against a bar of 0.35 and 1.76 for predicting no change", "least_change_taken_as_resolved": "0.95 eV"}, "conduction offset": {"bar": "missed, with a mean error in a change of 0.70 eV, against a bar of 0.35 and 1.42 for predicting no change", "least_change_taken_as_resolved": "0.95 eV"}}}, "known_limit": "Our DFT code often warns that a k-mesh, which is shifted off Γ, lacks the crystal's symmetry. For 107 bulk crystals with that warning, the HSE06 gaps were within 0.1 eV of VASP's. Its effect on the slabs is untested.", "warnings": ["Nothing tests how far the two crystals would react in time, or whether this interface could be grown. Other faces, endings or oxygen contents can give very different values."], "caution": "Some of these results are doubtful; see the notes after them.", "substrate": {"formula": "Cs2S", "space_group": "Pnma", "lattice_lengths_A": [8.469, 5.354, 10.415], "face": "(001)", "cells_in_the_ending": 1, "outer_planes_before_relaxing": "Cs, S at 0.7 Å, Cs at 1.1 Å, Cs at 2.6 Å", "on_the_relaxed_bare_face": "each element's outermost atom lies at a depth of 0.0 Å for Cs and 0.9 Å for S", "hse06_gap_eV": 3.22, "r2scan_rvv10_gap_without_spin_orbit_coupling_eV": 2.75, "spin_orbit_coupling_included": true, "bare_ionisation_energy_eV": 3.39, "bare_electron_affinity_eV": 0.17}, "film": {"formula": "Ba2PCl", "space_group": "R-3m", "lattice_lengths_A": [4.645, 4.645, 22.327], "face": "(10-11)", "cells_in_the_ending": 2, "outer_planes_before_relaxing": "Cl, Ba₂ at 1.0 Å, P₂ at 2.0 Å", "on_the_relaxed_bare_face": "each element's outermost atom lies at a depth of 0.0 Å for Cl, 0.7 Å for Ba and 1.8 Å for P", "note": "The lattice lengths are the unstrained crystal's, and the bare levels the strained film's.", "hse06_gap_eV": 1.82, "r2scan_rvv10_gap_without_spin_orbit_coupling_eV": 1.33, "spin_orbit_coupling_included": true, "bare_ionisation_energy_eV": 3.54, "bare_electron_affinity_eV": 1.73}, "fit": "4 cells of Ba₂PCl(10-11) on 3 of Cs₂S(001), with [2-31-1] along [1-10], in 136.0 Å² and 168 atoms; the film is strained by +1.6% and −4.7% in the plane and +1.1% along its normal", "values": {"valence_offset_eV": 0.72, "conduction_offset_eV": -0.68, "work_of_separation_J_per_m2": 0.54, "shortest_distance_across_A": 3.07, "interface_dipole_eV": 0.88, "alignment": "straddling (type I), with the lower conduction edge in Ba₂PCl and the higher valence edge in Ba₂PCl"}, "standard_errors": {}, "definitions": {"valence_offset_eV": "The film's valence edge less the substrate's.", "conduction_offset_eV": "The film's conduction edge less the substrate's.", "work_of_separation_J_per_m2": "The energy to part the interface into two relaxed slabs, with the film still strained.", "shortest_distance_across_A": "The shortest distance between an atom of the substrate and one of the film.", "interface_dipole_eV": "How far joining raises the film's levels against the substrate's, from where a common vacuum level puts them."}, "search": ["the learned potential PET-MAD, with D3's dispersion, relaxed 32 placings, and has a work of separation of 0.56 J/m² for this one", "Cs₂S ends, before relaxing and in one cell of its face, in Cs, S at 0.7 Å, Cs at 1.1 Å, Cs at 2.6 Å", "Ba₂PCl(10-11) is made neutral by a partly filled outer plane, and ends, before relaxing and in 2 cells of its face, in Cl, Ba₂ at 1.0 Å, P₂ at 2.0 Å"], "other_endings": [], "bonding": "shortest distance across 3.07 Å (Ba–S, the film's atom first); contacts within 1.17 times their covalent radii and 0.7 Å of both atoms' shortest: Ba–S 2.9 per nm² at 3.07–3.30 Å, Cl–Cs 3.7 per nm² at 3.29–3.82 Å, P–Cs 2.2 per nm² at 3.44–3.76 Å, Ba–Cs 1.5 per nm² at 3.82–4.12 Å", "structure": {"cell_A": [[5.354, 8.469, 0.0], [-10.708, 8.469, 0.0], [0.0, 0.0, 57.6]], "symbols": "Cs S Cs Cs S Cs Cs S Cs Cs S Cs Cs S Cs Cs S Cs Cs S Cs Cs S Cs Cs S Cs Cs S Cs Cs S Cs Cs S Cs Cs S Cs Cs S Cs Cs S Cs Cs S Cs Cs S Cs Cs S Cs Cs S Cs Cs S Cs Cs S Cs Cs S Cs Cs S Cs Cs S Cs Cl Ba Ba P P Ba Ba Cl Cl Ba Ba P P Ba Ba Cl Cl Ba Ba P P Ba Ba Cl Cl Ba Ba P P Ba Ba Cl Cl Ba Ba P P Ba Ba Cl Cl Ba Ba P P Ba Ba Cl Cl Ba Ba P P Ba Ba Cl Cl Ba Ba P P Ba Ba Cl Cl Ba Ba P P Ba Ba Cl Cl Ba Ba P P Ba Ba Cl Cl Ba Ba P P Ba Ba Cl Cl Ba Ba P P Ba Ba Cl", "substrate_atoms": 72, "positions_from_the_learned_potential_A": [[-9.37, 8.8, 6.61], [-1.34, 10.55, 7.53], [-6.69, 5.47, 7.47], [-4.01, 11.54, 9.32], [-4.02, 14.95, 9.5], [-1.33, 8.66, 10.35], [-1.34, 12.92, 11.87], [-4.02, 10.65, 12.53], [-4.02, 15.68, 12.94], [-1.34, 9.72, 14.45], [-6.69, 6.29, 14.85], [-4.02, 12.48, 15.52], [-9.37, 8.25, 17.08], [-1.34, 10.52, 17.74], [-6.69, 5.49, 18.14], [-4.02, 11.45, 19.66], [-4.02, 14.89, 20.06], [-1.34, 8.69, 20.72], [-1.34, 12.92, 22.13], [-4.2, 10.81, 22.99], [-9.41, 7.45, 23.31], [-0.24, 7.96, 26.37], [-6.48, 6.46, 24.96], [-3.82, 12.86, 25.57], [1.34, 8.8, 6.61], [-6.69, 10.55, 7.53], [-6.69, 13.94, 7.47], [1.34, 3.07, 9.32], [1.34, 6.48, 9.5], [-6.69, 8.66, 10.35], [-6.69, 12.92, 11.87], [1.34, 2.18, 12.53], [1.34, 7.21, 12.94], [-6.69, 9.72, 14.45], [-6.69, 14.75, 14.85], [1.34, 4.02, 15.52], [1.34, 8.25, 17.08], [-6.69, 10.52, 17.74], [-6.69, 13.96, 18.14], [1.34, 2.98, 19.66], [1.34, 6.42, 20.06], [-6.69, 8.69, 20.72], [-6.73, 12.87, 22.23], [1.14, 2.36, 23.03], [1.18, 6.82, 23.18], [-7.01, 9.76, 25.38], [3.93, 6.32, 25.15], [1.31, 4.21, 26.14], [-4.01, 8.8, 6.61], [-1.34, 2.08, 7.53], [-1.34, 5.47, 7.47], [1.34, 11.54, 9.32], [-4.02, 6.48, 9.5], [4.02, 8.66, 10.35], [-1.34, 4.45, 11.87], [1.34, 10.65, 12.53], [-4.02, 7.21, 12.94], [-1.34, 1.26, 14.45], [-1.34, 6.29, 14.85], [-4.02, 4.02, 15.52], [-4.02, 8.25, 17.08], [-1.34, 2.05, 17.74], [-1.34, 5.49, 18.14], [1.34, 11.45, 19.66], [-4.02, 6.42, 20.06], [4.02, 8.69, 20.72], [-1.85, 4.25, 22.6], [1.08, 10.22, 22.86], [-3.66, 7.63, 23.57], [-1.58, 1.3, 24.89], [-2.11, 5.1, 26.1], [-0.04, 11.79, 25.71], [1.67, 8.42, 50.99], [-2.31, 2.63, 50.22], [-3.67, 7.06, 50.24], [-1.37, 5.33, 49.24], [0.06, 1.16, 49.22], [-0.06, 8.05, 48.36], [1.21, 3.86, 48.21], [1.47, 10.82, 47.38], [-5.19, 6.56, 47.38], [-2.37, 5.08, 46.32], [-1.01, 0.82, 46.29], [-1.16, 7.78, 45.31], [0.18, 3.54, 45.31], [-8.02, 10.43, 44.25], [1.35, 6.19, 44.25], [-3.82, 4.7, 43.31], [2.88, 8.93, 43.31], [-2.3, 7.44, 42.36], [-0.96, 3.21, 42.36], [-9.16, 10.09, 41.3], [0.21, 5.86, 41.3], [-7.99, 12.74, 40.25], [1.38, 8.51, 40.25], [-3.79, 7.02, 39.31], [-2.45, 2.78, 39.31], [0.4, 1.29, 38.35], [-0.94, 5.53, 38.35], [1.57, 3.94, 37.3], [0.23, 8.18, 37.3], [-5.29, 6.59, 36.25], [1.4, 10.83, 36.25], [-1.09, 0.86, 35.3], [-2.43, 5.1, 35.3], [0.43, 3.61, 34.35], [-0.91, 7.84, 34.35], [1.6, 6.26, 33.3], [-7.77, 10.49, 33.3], [2.75, 8.97, 32.21], [-3.95, 4.74, 32.2], [-1.06, 3.3, 31.33], [-2.31, 7.41, 31.4], [0.54, 6.0, 30.4], [-8.89, 10.18, 30.34], [-6.38, 8.64, 29.32], [-7.66, 12.88, 29.32], [-2.47, 3.07, 28.5], [-4.58, 6.81, 27.47], [0.24, 1.35, 27.68], [-6.36, 8.42, 50.99], [-4.98, 11.1, 50.22], [4.36, 7.06, 50.24], [-4.05, 13.8, 49.24], [-2.62, 9.63, 49.22], [-8.09, 8.05, 48.36], [-1.47, 12.33, 48.21], [-6.56, 10.82, 47.38], [2.84, 6.56, 47.38], [-5.05, 13.55, 46.32], [-3.69, 9.29, 46.29], [-9.19, 7.78, 45.31], [-2.49, 12.01, 45.31], [0.01, 10.43, 44.25], [-6.68, 6.19, 44.25], [-6.49, 13.17, 43.31], [-5.16, 8.93, 43.31], [-4.98, 15.91, 42.36], [-3.64, 11.68, 42.36], [-1.13, 10.09, 41.3], [-2.47, 14.33, 41.3], [-5.32, 4.28, 40.25], [-6.66, 8.51, 40.25], [4.24, 7.02, 39.31], [-5.13, 11.25, 39.31], [-2.27, 9.76, 38.35], [-3.61, 13.99, 38.35], [-1.11, 12.41, 37.3], [-7.8, 8.18, 37.3], [2.74, 6.59, 36.25], [-6.63, 10.83, 36.25], [-3.77, 9.33, 35.3], [-5.11, 13.57, 35.3], [-2.25, 12.08, 34.35], [-8.94, 7.84, 34.35], [-6.44, 6.26, 33.3], [0.26, 10.49, 33.3], [-5.24, 8.91, 32.29], [-6.6, 13.2, 32.29], [-3.71, 11.7, 31.44], [-5.1, 15.91, 31.27], [-7.54, 5.99, 30.42], [-0.9, 10.15, 30.29], [1.64, 8.71, 29.11], [-5.15, 4.37, 29.29], [-5.16, 11.19, 28.78], [4.07, 7.07, 28.13], [-2.84, 9.77, 27.25]], "relaxed_positions_A": [[-9.37, 8.8, 6.61], [-1.34, 10.55, 7.53], [-6.69, 5.47, 7.47], [-4.01, 11.54, 9.32], [-4.02, 14.95, 9.5], [-1.33, 8.66, 10.35], [-1.34, 12.92, 11.87], [-4.02, 10.65, 12.53], [-4.02, 15.68, 12.94], [-1.34, 9.72, 14.45], [-6.69, 6.29, 14.85], [-4.02, 12.48, 15.52], [-9.37, 8.25, 17.08], [-1.34, 10.52, 17.74], [-6.69, 5.49, 18.14], [-4.02, 11.45, 19.66], [-4.02, 14.89, 20.06], [-1.34, 8.69, 20.72], [-1.35, 12.91, 22.12], [-4.22, 10.79, 22.98], [-9.4, 7.44, 23.31], [-0.22, 7.97, 26.33], [-6.51, 6.45, 24.94], [-3.82, 12.84, 25.55], [1.34, 8.8, 6.61], [-6.69, 10.55, 7.53], [-6.69, 13.94, 7.47], [1.34, 3.07, 9.32], [1.34, 6.48, 9.5], [-6.69, 8.66, 10.35], [-6.69, 12.92, 11.87], [1.34, 2.18, 12.53], [1.34, 7.21, 12.94], [-6.69, 9.72, 14.45], [-6.69, 14.75, 14.85], [1.34, 4.02, 15.52], [1.34, 8.25, 17.08], [-6.69, 10.52, 17.74], [-6.69, 13.96, 18.14], [1.34, 2.98, 19.66], [1.34, 6.42, 20.06], [-6.69, 8.69, 20.72], [-6.73, 12.88, 22.22], [1.15, 2.35, 23.04], [1.19, 6.83, 23.17], [-6.99, 9.77, 25.33], [3.94, 6.32, 25.15], [1.31, 4.19, 26.1], [-4.01, 8.8, 6.61], [-1.34, 2.08, 7.53], [-1.34, 5.47, 7.47], [1.34, 11.54, 9.32], [-4.02, 6.48, 9.5], [4.02, 8.66, 10.35], [-1.34, 4.45, 11.87], [1.34, 10.65, 12.53], [-4.02, 7.21, 12.94], [-1.34, 1.26, 14.45], [-1.34, 6.29, 14.85], [-4.02, 4.02, 15.52], [-4.02, 8.25, 17.08], [-1.34, 2.05, 17.74], [-1.34, 5.49, 18.14], [1.34, 11.45, 19.66], [-4.02, 6.42, 20.06], [4.02, 8.69, 20.72], [-1.83, 4.27, 22.57], [1.09, 10.22, 22.86], [-3.68, 7.58, 23.53], [-1.57, 1.31, 24.87], [-2.12, 5.1, 26.1], [-0.02, 11.8, 25.69], [1.66, 8.42, 50.99], [-2.32, 2.64, 50.22], [-3.68, 7.07, 50.24], [-1.38, 5.34, 49.23], [0.05, 1.17, 49.22], [-0.07, 8.05, 48.36], [1.2, 3.87, 48.2], [1.46, 10.83, 47.38], [-5.2, 6.56, 47.38], [-2.38, 5.09, 46.31], [-1.02, 0.83, 46.29], [-1.16, 7.78, 45.3], [0.17, 3.55, 45.3], [-8.03, 10.44, 44.25], [1.34, 6.2, 44.25], [-3.82, 4.71, 43.31], [2.87, 8.94, 43.31], [-2.31, 7.45, 42.35], [-0.97, 3.22, 42.35], [-9.17, 10.1, 41.3], [0.2, 5.87, 41.3], [-8.0, 12.75, 40.25], [1.37, 8.52, 40.25], [-3.8, 7.02, 39.3], [-2.46, 2.79, 39.3], [0.39, 1.3, 38.35], [-0.94, 5.53, 38.35], [1.56, 3.95, 37.3], [0.22, 8.18, 37.3], [-5.3, 6.6, 36.24], [1.39, 10.83, 36.24], [-1.1, 0.87, 35.3], [-2.44, 5.11, 35.3], [0.42, 3.62, 34.35], [-0.92, 7.85, 34.35], [1.59, 6.27, 33.3], [-7.78, 10.5, 33.3], [2.75, 8.97, 32.2], [-3.96, 4.75, 32.2], [-1.06, 3.29, 31.34], [-2.32, 7.43, 31.44], [0.53, 6.01, 30.38], [-8.89, 10.19, 30.33], [-6.37, 8.66, 29.32], [-7.64, 12.89, 29.34], [-2.48, 3.08, 28.48], [-4.6, 6.81, 27.44], [0.18, 1.39, 27.72], [-6.37, 8.42, 50.99], [-4.99, 11.11, 50.22], [4.36, 7.07, 50.24], [-4.06, 13.81, 49.23], [-2.63, 9.64, 49.22], [-8.1, 8.05, 48.36], [-1.48, 12.34, 48.2], [-6.57, 10.83, 47.38], [2.84, 6.56, 47.38], [-5.06, 13.56, 46.31], [-3.7, 9.3, 46.29], [-9.19, 7.78, 45.3], [-2.5, 12.02, 45.3], [0.0, 10.44, 44.25], [-6.69, 6.2, 44.25], [-6.5, 13.18, 43.31], [-5.16, 8.94, 43.31], [-4.98, 15.92, 42.35], [-3.65, 11.68, 42.35], [-1.14, 10.1, 41.3], [-2.48, 14.34, 41.3], [-5.32, 4.28, 40.25], [-6.66, 8.52, 40.25], [4.23, 7.02, 39.3], [-5.14, 11.26, 39.3], [-2.28, 9.77, 38.35], [-3.62, 14.0, 38.35], [-1.11, 12.42, 37.3], [-7.81, 8.18, 37.3], [2.73, 6.6, 36.24], [-6.64, 10.83, 36.24], [-3.77, 9.34, 35.3], [-5.11, 13.58, 35.3], [-2.26, 12.08, 34.35], [-8.95, 7.85, 34.35], [-6.44, 6.27, 33.3], [0.25, 10.5, 33.3], [-5.23, 8.91, 32.27], [-6.59, 13.21, 32.3], [-3.72, 11.7, 31.44], [-5.09, 15.93, 31.3], [-7.57, 6.0, 30.38], [-0.92, 10.15, 30.26], [1.64, 8.71, 29.13], [-5.16, 4.38, 29.29], [-5.16, 11.21, 28.73], [4.08, 7.08, 28.12], [-2.83, 9.75, 27.27]], "largest_force_eV_per_A": 0.048}, "notes_on_the_results": {"warnings": ["Ba₂PCl's bare levels, and so the dipole, are those of its partly filled plane, and may be far from a real surface's. So may the line-up, where the crystals hardly bond.", "The joined cell has rearranged, moving an atom of Cs in Cs₂S by 2.5 Å, and another search could end elsewhere."]}, "run_times": ["structure search with the learned potential PET-MAD and D3 (168 atoms): 273 s on 16 vCPUs (AMD EPYC).", "r²SCAN+rVV10 potentials and edges of a bulk crystal in our DFT code, 2 runs (4 to 12 atoms): 6 to 11 s each on 16 vCPUs (AMD EPYC).", "HSE06 band edges of a bulk crystal in our DFT code, 2 runs (4 to 12 atoms): 7 to 13 s each on 16 vCPUs (AMD EPYC, Intel Xeon).", "r²SCAN+rVV10 relaxation of a slab in our DFT code, 3 runs (72 to 168 atoms): 120 to 658 s each on 16 vCPUs (Intel Xeon).", "r²SCAN+rVV10 single point of a slab in our DFT code, 3 runs (72 to 168 atoms): 78 to 333 s each on 16 vCPUs (Intel Xeon)."]}